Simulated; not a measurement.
{"series": "W in place of Rh at the dislocations of Rh", "what_changes": "the dislocation", "about": "These values are gathered from the members' own records, and the series may have further members that aren't given here. A pair of members is compared in the methods that have both. The methods disagree on it if two put it in opposite orders, each by more than any stated margin, and it's otherwise too close to tell if one is within that margin. Signs are counted likewise. A percentage is null where the mean size is within the margin. Agreement between methods doesn't show that they're right.", "quantities": [{"quantity": "the binding energy at the best place found, in eV (positive for attraction)", "methods_and_checks": ["Plane-wave PAW DFT, on periodic arrays of dislocations 1 to 4 nm apart. PBEsol relaxed the structures, or RPBE those of Fe, Co and Ni, and the other methods are single points. This kind of calculation narrowly missed its check against measurements. r²SCAN gave 9 of 13 bindings within a factor of 1.5 (median error 18%), while H in Al, N in Fe, O in Ta and Ag in Al were 36 to 70% too weak. Differences between like cases had 13 of 16 signs right, but a median error of 53%, where 50% was allowed. That covers only the hosts Al, Fe, Ni, Cu, Ag, Ta and W."], "members": [{"member": "1/2⟨110⟩ edge dislocation", "r²SCAN": 0.3}, {"member": "1/2⟨110⟩ 60° dislocation", "r²SCAN": 0.3}]}]}